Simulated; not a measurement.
{"formula": "YBO2Te", "space_group": "Cmc2_1", "property": "orbital make-up of the electronic states", "method": {"name": "r²SCAN, with Löwdin's projections of the states", "program": "our DFT code", "known_error": "In our tests on 61 crystals, our DFT code and VASP agreed within 0.05 eV on a centre and 1 point on a share nine times in ten, but another choice of orbitals often changes a share by 10 to 60% of itself, and typically moves a centre by 0.1 eV, or by 0.3 for an early metal's d and 0.7 for a metal's p."}, "notes": ["Our DFT code projects the states on free atoms' orbitals, made orthogonal by Löwdin's method, and our own script averages over energy, so counts and shares are approximate.", "A shell's centre is the mean energy of the middle 80% of its filled states, over all its element's atoms, and its marks are the means around their 10% and 90% points. Its count includes its share of the bonds, so a formally empty shell has one too.", "Energies are from the valence-band top, and states are counted down to −12 eV, or −17 for Te 5s. A shell may have gaps between its marks, so its centre is a mean and needn't be a level. Weight in a distant band can pull a mark far out, and the centre too.", "The shares of the highest filled and the lowest empty state are means over any states that are degenerate with them. Those within 0.3 eV can differ, since a flatter band nearby can outweigh that state.", "The rest of the states lies in shells that aren't named, such as most elements' outer s, or in no orbital, as between the atoms. Most metals' empty p shells aren't projected on, so their neighbours' counts and shares take in part of that weight.", "The d shell of Y is wide enough to take in part of the neighbours' states, so its weight in the filled states can be too high.", "These states are calculated without spin–orbit coupling, which would split Te 5p.", "The remaining notes are on the crystal's structure and ground state.", "The gap in r²SCAN is typically 20 to 30% too narrow, by our tests."], "caution": "Some of these results are doubtful; see the notes after them.", "values": {"filled_shells": {"Y 4d": {"electrons_per_atom": 1.5, "centre_eV": -3.65, "lower_mark_eV": -9.4, "upper_mark_eV": -1.1}, "B 2p": {"electrons_per_atom": 1.0, "centre_eV": -8.08, "lower_mark_eV": -11.0, "upper_mark_eV": -5.3}, "O 2p": {"electrons_per_atom": 4.7, "centre_eV": -6.19, "lower_mark_eV": -10.0, "upper_mark_eV": -4.4}, "Te 5s": {"electrons_per_atom": 1.7, "centre_eV": -10.3, "lower_mark_eV": -10.6, "upper_mark_eV": -9.8}, "Te 5p": {"electrons_per_atom": 4.7, "centre_eV": -1.76, "lower_mark_eV": -2.9, "upper_mark_eV": -0.9}}, "shares_within_0.3_eV_of_the_valence_band_top_percent": {"Te 5p": 84, "Y 4d": 12, "O 2p": 3, "the rest": 1}, "shares_within_0.3_eV_of_the_conduction_band_bottom_percent": {"Y 4d": 86, "Te 5p": 5, "B 2p": 2, "O 2p": 2, "the rest": 4}, "shares_of_the_highest_filled_state_percent": {"Te 5p": 87, "Y 4d": 9, "O 2p": 3, "the rest": 1}, "shares_of_the_lowest_empty_state_percent": {"Y 4d": 87, "Te 5p": 6, "B 2p": 3, "O 2p": 1, "the rest": 3}}, "structure": {"cell": {"a": 6.101, "b": 16.483, "c": 4.229}, "sites": [["Y", "4a", 0, 0.1783, 0], ["B", "4a", 0, 0.0403, 0.4151], ["O", "4a", 0, 0.0308, 0.0871], ["O", "4a", 0, 0.1164, 0.5153], ["Te", "4a", 0, 0.3227, 0.5057]], "relaxed_in": "r²SCAN", "starting_structure": "a guess, made by putting other elements into another crystal's structure, and relaxing or resizing it with learned potentials"}, "ground_state": {"method": "r²SCAN", "program": "our DFT code", "energy_above_hull_meV_per_atom": 0, "magnetic_order": "none"}, "notes_on_the_results": {"notes": ["What a shell has below the lowest energy that is counted, as in the 2s bands of N, O and F, is left out, so its count can be short. That limit may run through a band here, so the marks and centres of B 2p may depend on it."]}, "run_times": {"this_property": ["Our DFT code, r²SCAN single point with density of states (10 atoms, 150 k-points, 1,300-point k-mesh for the density of states): 27 s on 16 vCPUs (AMD EPYC)."]}}